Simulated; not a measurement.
{"material": "Pnma LaRhO₃(100) on F-43m GaN(110)", "family": "junctions of semiconductors and insulators", "design": {"substrate": "GaN F-43m", "film": "LaRhO3", "fit": 1}, "method": "One abrupt interface between two stoichiometric slabs in vacuum, at 0 K, with the film strained to the substrate. Indices are on the axes of each space group's standard setting. Each crystal was relaxed beforehand in r²SCAN+rVV10 in VASP. The learned potential PET-MAD ranked its faces and endings, and with D3 chose the arrangement, and but for magnetic metals and some other magnets set the film's thinning and inner displacements and each slab's far face, which DFT holds as they are. r²SCAN+rVV10 in our DFT code (PAW, 480 eV, dipole correction) relaxed up to 6 Å on each side of the interface, and the same atoms of each slab alone, for up to three pairs of endings. The values are those of the pair with the highest work of separation less the cost of its two cuts, which is the potential's less what the bare slabs gain in DFT. That pair's bare film is then compared, by its shape, with a table, made once beforehand, of the substrates that this library's calculations relaxed for the same cut of its face. Here the most like of them lies clearly above the lowest in a cell that tiles this one, of those with no more paired anions. So the film is also started from that lowest slab, strained to fit, and relaxed and run in the same way as the search's. It ends 0.13 J/m² lower, so the work of separation, the film's bare levels and the dipole are that film's. The field that carries the film's band edges to the interface in the joined cell is still fitted with the search's own film. Band edges are those of the unstrained bulk crystals in HSE06, plus any spin–orbit shift, lined up by the atoms' potentials in each slab's middle, and followed to the interface along any field there. The spin–orbit shifts of GaN and LaRhO₃ are from r²SCAN in VASP.", "check_against_measurements": {"summary": "The valence offsets were compared with published measurements on 103 pairs, whatever face was measured, and the conduction offsets on 40, many of them derived from measured gaps. They were 0.91 and 0.93 eV off (root mean square). Half of the valence offsets were within 0.38 eV, but 19 missed by over 1 eV, and the worst by 3.9 eV. Sorted afterwards, those with a face that is said to be made neutral by a partly filled plane, or with a warning of a field, did no better than predicting no change, and those with a gap of over 6 eV were about 1.2 eV off. The work and the dipole are unchecked. About a fifth of the library was added after this comparison: most of its magnets, ordered alloys and semimetals, every crystal of over 24 atoms, and those with Pr, Nd or a noble gas.", "properties": {"valence offset": {"bar": "missed, with a mean error in a change of 0.92 eV, against a bar of 0.35 and 1.76 for predicting no change", "least_change_taken_as_resolved": "0.95 eV"}, "conduction offset": {"bar": "missed, with a mean error in a change of 0.70 eV, against a bar of 0.35 and 1.42 for predicting no change", "least_change_taken_as_resolved": "0.95 eV"}}}, "known_limit": "Our DFT code often warns that a k-mesh, which is shifted off Γ, lacks the crystal's symmetry. For 107 bulk crystals with that warning, the HSE06 gaps were within 0.1 eV of VASP's. Its effect on the slabs is untested.", "warnings": ["Nothing tests how far the two crystals would react in time, or whether this interface could be grown. Other faces, endings or oxygen contents can give very different values."], "caution": "Some of these results are doubtful; see the notes after them.", "substrate": {"formula": "GaN", "space_group": "F-43m", "lattice_lengths_A": [4.497, 4.497, 4.497], "face": "(110)", "cells_in_the_ending": 1, "outer_planes_before_relaxing": "GaN, GaN at 1.6 Å", "on_the_relaxed_bare_face": "each element's outermost atom lies at a depth of 0.0 Å for N and 0.2 Å for Ga", "hse06_gap_eV": 3.0, "r2scan_rvv10_gap_without_spin_orbit_coupling_eV": 2.14, "spin_orbit_coupling_included": true, "bare_ionisation_energy_eV": 6.66, "bare_electron_affinity_eV": 3.66}, "film": {"formula": "LaRhO3", "space_group": "Pnma", "lattice_lengths_A": [5.721, 7.881, 5.514], "face": "(100)", "cells_in_the_ending": 1, "outer_planes_before_relaxing": "O, O at 0.6 Å, LaO at 1.5 Å, Rh₂O at 1.8 Å (the cut goes through a plane of O₂, and leaves it partly filled, with O)", "on_the_relaxed_bare_face": "each element's outermost atom lies at a depth of 0.0 Å for O, 0.6 Å for La and 1.1 Å for Rh", "note": "The lattice lengths are the unstrained crystal's, and the bare levels the strained film's.", "hse06_gap_eV": 2.15, "r2scan_rvv10_gap_without_spin_orbit_coupling_eV": 0.87, "spin_orbit_coupling_included": true, "bare_ionisation_energy_eV": 5.48, "bare_electron_affinity_eV": 3.33}, "fit": "1 cell of LaRhO₃(100) on 3 of GaN(110), with [001] along [1-1-2], in 42.9 Å² and 152 atoms; the film is strained by −0.1% and −1.2% in the plane and +0.8% along its normal", "values": {"valence_offset_eV": 0.18, "conduction_offset_eV": -0.68, "work_of_separation_J_per_m2": 2.58, "shortest_distance_across_A": 1.82, "interface_dipole_eV": -1.01, "alignment": "straddling (type I), with the lower conduction edge in LaRhO₃ and the higher valence edge in LaRhO₃"}, "standard_errors": {}, "definitions": {"valence_offset_eV": "The film's valence edge less the substrate's.", "conduction_offset_eV": "The film's conduction edge less the substrate's.", "work_of_separation_J_per_m2": "The energy to part the interface into two relaxed slabs, with the film still strained.", "shortest_distance_across_A": "The shortest distance between an atom of the substrate and one of the film.", "interface_dipole_eV": "How far joining raises the film's levels against the substrate's, from where a common vacuum level puts them."}, "search": ["the learned potential PET-MAD, with D3's dispersion, relaxed 48 placings of 2 pairs of endings, and has a work of separation of 2.66 J/m² for this one, against its own bare slabs", "GaN ends, before relaxing and in one cell of its face, in GaN, GaN at 1.6 Å", "LaRhO₃ ends, before relaxing and in one cell of its face, in O, O at 0.6 Å, LaO at 1.5 Å, Rh₂O at 1.8 Å (the cut goes through a plane of O₂, and leaves it partly filled, with O)"], "other_endings": ["with LaRhO₃ ending in O₂, LaO at 0.9 Å, Rh₂O at 1.2 Å, La at 1.5 Å, the search's own cells rank 0.55 J/m² behind in the same DFT, and that pair was taken no further"], "bonding": "shortest distance across 1.82 Å (O–Ga, the film's atom first); contacts within 1.17 times their covalent radii and 0.7 Å of both atoms' shortest: O–Ga 7.0 per nm² at 1.82–1.93 Å, Rh–N 4.7 per nm² at 2.28–2.31 Å, La–N 2.3 per nm² at 2.41 Å", "structure": {"cell_A": [[3.18, 4.497, 0.0], [-6.359, 4.497, 0.0], [0.0, 0.0, 56.0]], "symbols": "Ga N Ga N Ga N Ga N Ga N Ga N Ga N Ga N Ga N Ga N Ga N Ga N Ga N Ga N Ga N Ga N Ga N Ga N Ga N Ga N Ga N Ga N Ga N Ga N Ga N Ga N Ga N Ga N Ga N Ga N Ga N Ga N Ga N Ga N Ga N Ga N O O La O Rh Rh O La O O O O La O Rh Rh O La O O O O La O Rh Rh O La O O O O La O Rh Rh O La O O O O La O Rh Rh O La O O O O La O Rh Rh O La O O O O La O Rh Rh O La O O O O La O Rh Rh O La O O", "substrate_atoms": 72, "positions_from_the_learned_potential_A": [[-1.59, 6.96, 7.75], [-3.18, 3.36, 7.52], [-3.18, 4.51, 9.08], [-1.59, 5.61, 9.12], [-1.59, 6.75, 10.73], [-3.18, 7.88, 10.7], [-3.18, 4.5, 12.3], [-1.59, 5.62, 12.3], [-1.59, 6.74, 13.89], [-3.18, 7.87, 13.89], [-0.0, 4.5, 15.48], [-1.59, 5.62, 15.48], [-1.59, 6.74, 17.07], [-3.18, 3.37, 17.07], [-3.18, 4.5, 18.65], [-1.59, 5.62, 18.65], [-1.59, 6.74, 20.25], [-3.18, 7.86, 20.23], [-3.18, 4.5, 21.78], [-1.59, 5.63, 21.85], [-1.57, 6.76, 23.47], [-3.19, 7.81, 23.37], [-3.19, 4.63, 24.75], [-1.59, 5.68, 25.15], [1.59, 2.47, 7.75], [-3.18, 7.86, 7.52], [0.0, 0.02, 9.08], [-4.77, 5.61, 9.12], [1.59, 2.26, 10.73], [0.0, 3.38, 10.7], [0.0, 0.0, 12.3], [-4.77, 5.62, 12.3], [1.59, 2.25, 13.89], [0.0, 3.37, 13.89], [-3.18, 4.5, 15.48], [-4.77, 5.62, 15.48], [1.59, 2.25, 17.07], [-3.18, 7.87, 17.07], [0.0, 0.0, 18.65], [-4.77, 5.62, 18.65], [1.59, 2.25, 20.23], [-0.0, 3.37, 20.23], [-3.18, 8.98, 21.81], [-4.78, 5.61, 21.79], [1.54, 2.26, 23.38], [-0.03, 3.39, 23.38], [-3.18, 8.96, 24.89], [-4.82, 5.58, 24.85], [-1.59, 2.47, 7.75], [0.0, 3.36, 7.52], [0.0, 4.51, 9.08], [1.59, 5.61, 9.12], [-1.59, 2.26, 10.73], [-3.18, 3.38, 10.7], [-0.0, 4.5, 12.3], [-1.59, 1.12, 12.3], [-1.59, 2.25, 13.89], [-3.18, 3.37, 13.89], [3.18, 4.5, 15.48], [1.59, 5.62, 15.48], [-1.59, 2.25, 17.07], [-0.0, 3.37, 17.07], [-0.0, 4.5, 18.65], [-1.59, 1.12, 18.65], [-1.59, 2.24, 20.27], [-3.18, 3.36, 20.22], [-0.01, 4.51, 21.81], [1.59, 5.61, 21.88], [-1.57, 2.24, 23.52], [-3.15, 3.35, 23.35], [-0.0, 4.57, 24.89], [1.62, 5.56, 25.14], [-2.27, 6.38, 48.48], [-1.13, 0.98, 48.46], [-0.15, 5.95, 47.67], [-4.83, 6.09, 47.79], [-0.23, 2.37, 47.37], [-3.29, 5.08, 47.31], [-2.02, 3.38, 47.33], [-3.35, 8.19, 47.35], [-1.92, 5.63, 46.02], [0.58, 4.02, 46.36], [-4.45, 3.96, 45.91], [-0.47, 1.43, 45.62], [-1.62, 3.58, 44.85], [-3.65, 7.58, 44.89], [1.47, 4.67, 44.61], [-1.76, 6.95, 44.56], [0.17, 6.25, 44.41], [-4.92, 5.69, 44.23], [-2.36, 5.35, 43.38], [0.24, 3.5, 43.41], [-4.57, 3.53, 42.84], [-0.78, 0.84, 42.84], [-0.17, 5.74, 42.04], [-4.57, 6.26, 41.84], [-0.12, 2.44, 41.68], [-3.3, 4.68, 41.68], [-2.02, 3.11, 41.53], [-3.24, 8.13, 41.32], [-2.02, 5.84, 40.52], [0.54, 4.03, 40.53], [-4.22, 4.03, 39.95], [-0.43, 1.34, 39.96], [-1.66, 3.63, 39.16], [-3.61, 7.61, 38.96], [1.47, 4.68, 38.8], [-1.71, 6.93, 38.8], [0.2, 6.26, 38.64], [-4.94, 5.74, 38.44], [-2.36, 5.34, 37.64], [0.2, 3.52, 37.65], [-4.57, 3.53, 37.07], [-0.78, 0.84, 37.07], [-0.17, 5.74, 36.27], [-4.57, 6.26, 36.07], [-0.12, 2.44, 35.91], [-3.3, 4.68, 35.92], [-2.02, 3.11, 35.76], [-3.24, 8.13, 35.56], [-2.02, 5.84, 34.76], [0.54, 4.03, 34.76], [-4.22, 4.03, 34.18], [-0.43, 1.34, 34.19], [-1.66, 3.63, 33.39], [-3.61, 7.61, 33.19], [1.47, 4.68, 33.03], [-1.71, 6.93, 33.03], [0.2, 6.26, 32.88], [-4.94, 5.74, 32.67], [-2.36, 5.34, 31.87], [0.2, 3.52, 31.88], [-4.57, 3.52, 31.34], [-0.81, 0.86, 31.3], [-0.2, 5.73, 30.44], [-4.57, 6.21, 30.29], [-0.09, 2.42, 30.18], [-3.33, 4.64, 30.16], [-2.0, 3.11, 30.09], [-3.26, 8.15, 29.83], [-2.54, 5.77, 28.57], [0.79, 3.94, 29.1], [-4.45, 3.83, 28.64], [-0.36, 1.37, 28.42], [-1.63, 3.52, 27.72], [-3.24, 8.05, 26.59], [1.46, 4.77, 27.28], [-1.48, 6.91, 27.12], [0.07, 6.01, 27.91], [-4.66, 5.93, 27.24], [0.28, 3.45, 26.36], [-3.43, 3.71, 26.31]], "relaxed_positions_A": [[-1.59, 6.96, 7.75], [-3.18, 3.36, 7.52], [-3.18, 4.51, 9.08], [-1.59, 5.61, 9.12], [-1.59, 6.75, 10.73], [-3.18, 7.88, 10.7], [-3.18, 4.5, 12.3], [-1.59, 5.62, 12.3], [-1.59, 6.74, 13.89], [-3.18, 7.87, 13.89], [0.0, 4.5, 15.48], [-1.59, 5.62, 15.48], [-1.59, 6.74, 17.07], [-3.18, 3.37, 17.07], [-3.18, 4.5, 18.65], [-1.59, 5.62, 18.65], [-1.59, 6.75, 20.25], [-3.18, 7.86, 20.23], [-3.18, 4.5, 21.78], [-1.59, 5.63, 21.86], [-1.58, 6.76, 23.48], [-3.19, 7.82, 23.38], [-3.19, 4.63, 24.75], [-1.59, 5.68, 25.17], [1.59, 2.47, 7.75], [-3.18, 7.86, 7.52], [0.0, 0.02, 9.08], [-4.77, 5.61, 9.12], [1.59, 2.26, 10.73], [0.0, 3.38, 10.7], [0.0, 0.0, 12.3], [-4.77, 5.62, 12.3], [1.59, 2.25, 13.89], [0.0, 3.37, 13.89], [-3.18, 4.5, 15.48], [-4.77, 5.62, 15.48], [1.59, 2.25, 17.07], [-3.18, 7.87, 17.07], [0.0, 0.0, 18.65], [-4.77, 5.62, 18.65], [1.59, 2.25, 20.23], [-0.0, 3.37, 20.24], [-3.18, 8.98, 21.82], [-4.78, 5.61, 21.8], [1.55, 2.26, 23.39], [-0.03, 3.4, 23.38], [-3.17, 8.96, 24.9], [-4.81, 5.59, 24.87], [-1.59, 2.47, 7.75], [0.0, 3.36, 7.52], [0.0, 4.51, 9.08], [1.59, 5.61, 9.12], [-1.59, 2.26, 10.73], [-3.18, 3.38, 10.7], [0.0, 4.5, 12.3], [-1.59, 1.12, 12.3], [-1.59, 2.25, 13.89], [-3.18, 3.37, 13.89], [3.18, 4.5, 15.48], [1.59, 5.62, 15.48], [-1.59, 2.25, 17.07], [0.0, 3.37, 17.07], [0.0, 4.5, 18.65], [-1.59, 1.12, 18.65], [-1.58, 2.24, 20.27], [-3.18, 3.36, 20.22], [-0.01, 4.51, 21.81], [1.6, 5.62, 21.88], [-1.57, 2.24, 23.52], [-3.15, 3.34, 23.35], [-0.0, 4.58, 24.89], [1.63, 5.56, 25.14], [-2.28, 6.38, 48.48], [-1.14, 0.98, 48.46], [-0.16, 5.95, 47.67], [-4.84, 6.09, 47.79], [-0.24, 2.37, 47.37], [-3.3, 5.08, 47.31], [-2.03, 3.38, 47.34], [-3.36, 8.19, 47.35], [-1.93, 5.63, 46.02], [0.57, 4.02, 46.36], [-4.46, 3.96, 45.91], [-0.48, 1.43, 45.62], [-1.63, 3.58, 44.85], [-3.66, 7.58, 44.89], [1.46, 4.67, 44.61], [-1.77, 6.95, 44.56], [0.16, 6.25, 44.41], [-4.92, 5.69, 44.23], [-2.37, 5.35, 43.38], [0.23, 3.5, 43.41], [-4.58, 3.53, 42.84], [-0.79, 0.84, 42.84], [-0.18, 5.74, 42.04], [-4.58, 6.26, 41.84], [-0.13, 2.44, 41.68], [-3.3, 4.68, 41.68], [-2.03, 3.11, 41.53], [-3.25, 8.13, 41.33], [-2.03, 5.84, 40.52], [0.53, 4.03, 40.53], [-4.23, 4.03, 39.95], [-0.44, 1.34, 39.96], [-1.66, 3.63, 39.16], [-3.62, 7.61, 38.96], [1.46, 4.68, 38.8], [-1.72, 6.93, 38.8], [0.19, 6.26, 38.64], [-4.95, 5.74, 38.44], [-2.37, 5.34, 37.64], [0.19, 3.52, 37.65], [-4.58, 3.53, 37.07], [-0.79, 0.84, 37.07], [-0.18, 5.74, 36.27], [-4.58, 6.26, 36.07], [-0.13, 2.44, 35.91], [-3.3, 4.68, 35.92], [-2.03, 3.11, 35.76], [-3.25, 8.13, 35.56], [-2.03, 5.84, 34.76], [0.53, 4.03, 34.76], [-4.23, 4.03, 34.19], [-0.44, 1.34, 34.19], [-1.66, 3.63, 33.39], [-3.62, 7.61, 33.19], [1.46, 4.68, 33.03], [-1.72, 6.93, 33.03], [0.19, 6.26, 32.88], [-4.95, 5.74, 32.67], [-2.37, 5.34, 31.87], [0.19, 3.52, 31.88], [-4.59, 3.51, 31.35], [-0.8, 0.86, 31.32], [-0.22, 5.74, 30.43], [-4.58, 6.21, 30.28], [-0.09, 2.43, 30.18], [-3.35, 4.63, 30.16], [-2.01, 3.11, 30.09], [-3.26, 8.16, 29.83], [-2.43, 5.82, 28.72], [0.79, 3.93, 29.09], [-4.43, 3.86, 28.61], [-0.35, 1.39, 28.41], [-1.63, 3.54, 27.72], [-3.24, 8.04, 26.59], [1.46, 4.78, 27.27], [-1.48, 6.91, 27.11], [0.08, 6.03, 27.89], [-4.66, 5.98, 27.25], [0.28, 3.45, 26.36], [-3.42, 3.7, 26.3]], "largest_force_eV_per_A": 0.015}, "notes_on_the_results": {"warnings": ["Alone, the slab of LaRhO₃ has states deep in its gap, as a face that isn't fully reconstructed does. Its bare levels, the dipole and the work may therefore be far from a real surface's, and so may the line-up where the crystals hardly bond.", "The joined cell has rearranged, moving an atom of O in LaRhO₃ by 1.4 Å, and another search could end elsewhere.", "Alone, the slab of LaRhO₃ has rearranged, moving an atom of O by 2.7 Å. Its bare levels are that slab's, and the work is measured against it.", "The joined cell is the search's own, and wasn't started again from the lower bare film, so it may not be the lowest. A lower one would have a higher work, and could have another line-up and dipole.", "The comparison with measurements had each search's own bare slabs and joined cell, so it doesn't test a work that is found this way."]}, "run_times": ["structure search with the learned potential PET-MAD and D3 (152 atoms): 540 s on 16 vCPUs (AMD EPYC).", "r²SCAN+rVV10 potentials and edges of a bulk crystal in our DFT code, 2 runs (2 to 20 atoms): 6 s each on 16 vCPUs (AMD EPYC).", "HSE06 band edges of a bulk crystal in our DFT code (2 atoms): 4 s on 16 vCPUs (AMD EPYC).", "HSE06 band edges of a bulk crystal in our DFT code (20 atoms): 7 s on 60 vCPUs (AMD EPYC).", "r²SCAN+rVV10 relaxation of a slab in our DFT code, 5 runs (72 to 152 atoms): 76 to 1,059 s each on 16 vCPUs (Intel Xeon).", "r²SCAN+rVV10 single point of a slab in our DFT code, 5 runs (72 to 152 atoms): 50 to 356 s each on 16 vCPUs (Intel Xeon).", "r²SCAN+rVV10 relaxation of the film that starts from the table's slab in our DFT code (80 atoms): 187 s on 16 vCPUs (Intel Xeon).", "r²SCAN+rVV10 single point of the film that starts from the table's slab in our DFT code (80 atoms): 125 s on 16 vCPUs (Intel Xeon).", "HSE06 band edges of GaN, at listed points and over the zone, in our DFT code (2 atoms): 10 s on 16 vCPUs (Intel Xeon).", "HSE06 band edges of LaRhO₃, at listed points and over the zone, in our DFT code (20 atoms): 22 s on 16 vCPUs (Intel Xeon)."]}